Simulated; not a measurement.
{"series": "Single impacts of Ar at 50 eV on Mo(110), along the normal, aimed at a point 0.1 Å from the highest atom of the first element in the host's formula", "what_changes": "the surface's ending or coverage, and with it the atoms at the aim", "about": "These values are gathered from the members' own records, and the series may have further members that aren't given here. A pair of members is compared in the methods that have both. The methods disagree on it if two put it in opposite orders, each by more than any stated margin, and it's otherwise too close to tell if one is within that margin. Signs are counted likewise. A percentage is null where the mean size is within the margin. Agreement between methods doesn't show that they're right.", "quantities": [{"quantity": "the share of its energy that the projectile takes away, in %", "methods_and_checks": [{"for": ["Mo(110), with half a layer of O in threefold hollows (2×1)"], "about": "Each value is from one trajectory of a neutral atom into a slab at rest, by Born–Oppenheimer dynamics in VASP in the functional that is named. It hasn't been checked against measurements. The periodic cells are small, which can change what leaves and the damage. Such cells were tested against much larger ones with Ar, on a learned potential. Where either cell lost an atom off its top, both lost as many in about 70%. The counts of broken bonds differed by 28% of their mean. Bonds are judged by distance."}, {"for": ["bare Mo(110)"], "about": "Each value is from one trajectory of a neutral atom into a slab at rest, by Born–Oppenheimer dynamics in VASP in the functional that is named. In r²SCAN this method passed our check against measured scattering and trapping of noble gases on Pt and W, which doesn't test damage or sputtering. The periodic cells are small, which can change what leaves and the damage. Such cells were tested against much larger ones with Ar, on a learned potential. Where either cell lost an atom off its top, both lost as many in about 70%. The counts of broken bonds differed by 28% of their mean. Bonds are judged by distance."}], "members": [{"member": "Mo(110), with half a layer of O in threefold hollows (2×1)", "note": "In r²SCAN: The Ar is reflected, and keeps 14.31 eV (28.6% of its energy). Nothing else leaves within 457 fs. Once relaxed, atoms of the slab that have moved by over 1 Å: 2 O (the deepest began 1.1 Å above the host's top). The furthest move is 2.60 Å. Bonds between its remaining atoms that are broken: 4 Mo–O. New ones: 4 Mo–O (2.03 to 2.06 Å).", "r²SCAN": 28.6}, {"member": "bare Mo(110)", "note": "In r²SCAN: The Ar is reflected, and keeps 11.59 eV (23.2% of its energy). Nothing else leaves within 579 fs. Once relaxed, atoms of the slab that have moved by over 1 Å: 3 Mo (the deepest began 2.1 Å beneath the host's top), of which 2 took a like atom's place. The furthest move is 2.64 Å. Bonds between its remaining atoms that are broken: 16 Mo–Mo. New ones: 10 Mo–Mo (2.66 to 3.21 Å). Its own record lists a doubt.", "r²SCAN": 23.2}]}, {"quantity": "the projectile's greatest depth beneath the top layer of Mo atoms, in Å", "methods_and_checks": [{"for": ["Mo(110), with half a layer of O in threefold hollows (2×1)"], "about": "Each value is from one trajectory of a neutral atom into a slab at rest, by Born–Oppenheimer dynamics in VASP in the functional that is named. It hasn't been checked against measurements. That layer's height is the one above which the slab at rest has about one such atom per 30 Å²."}, {"for": ["bare Mo(110)"], "about": "Each value is from one trajectory of a neutral atom into a slab at rest, by Born–Oppenheimer dynamics in VASP in the functional that is named. In r²SCAN this method passed our check against measured scattering and trapping of noble gases on Pt and W, which doesn't test damage or sputtering. That layer's height is the one above which the slab at rest has about one such atom per 30 Å²."}], "members": [{"member": "Mo(110), with half a layer of O in threefold hollows (2×1)", "note": "Its highest Mo, which is bonded to 10 Mo and 2 O, lies 0.0 Å above that layer, and its highest atom of any kind 1.1 Å.", "r²SCAN": -1.23}, {"member": "bare Mo(110)", "note": "Its highest Mo, which is bonded to 10 Mo, lies 0.0 Å above that layer, and its highest atom of any kind 0.0 Å. Its own record lists a doubt.", "r²SCAN": -1.2}]}, {"quantity": "the greatest kinetic energy of any of the slab's atoms, in eV", "methods_and_checks": [{"for": ["Mo(110), with half a layer of O in threefold hollows (2×1)"], "about": "Each value is from one trajectory of a neutral atom into a slab at rest, by Born–Oppenheimer dynamics in VASP in the functional that is named. It hasn't been checked against measurements."}, {"for": ["bare Mo(110)"], "about": "Each value is from one trajectory of a neutral atom into a slab at rest, by Born–Oppenheimer dynamics in VASP in the functional that is named. In r²SCAN this method passed our check against measured scattering and trapping of noble gases on Pt and W, which doesn't test damage or sputtering."}], "members": [{"member": "Mo(110), with half a layer of O in threefold hollows (2×1)", "r²SCAN": 29.49}, {"member": "bare Mo(110)", "note": "Its own record lists a doubt.", "r²SCAN": 34.86}]}, {"quantity": "the potential energy at the step with the greatest force on the projectile, in eV", "methods_and_checks": ["Single points in VASP on structures from one r²SCAN trajectory for each member, counted from the slab at rest and the projectile far away. All the methods share those structures, and what an impact leaves is partly chance, so their agreement doesn't make a jump between members a trend. No such energy has been checked against a measurement."], "members": [{"member": "Mo(110), with half a layer of O in threefold hollows (2×1)", "r²SCAN": 34.9, "r²SCAN+rVV10": 34.68, "PBEsol": 33.52, "RPBE": 35.48}, {"member": "bare Mo(110)", "note": "Its own record lists a doubt.", "r²SCAN": 36.24, "r²SCAN+rVV10": 36.01, "PBEsol": 35.0, "RPBE": 36.74}], "agreement": {"margin": 0.2, "all methods": {"on_each_member's_sign": {"agree": 2, "disagree": 0}, "on_each_pair's_order": {"agree": 1, "disagree": 0}}, "r²SCAN+rVV10 against r²SCAN": {"on_each_member's_sign": {"agree": 2, "disagree": 0}, "on_each_pair's_order": {"agree": 1, "disagree": 0}, "mean_difference": -0.225, "mean_absolute_difference_as_percent_of_the_mean_size": 0.6, "mean_absolute_difference_in_changes_between_members_as_percent_of_their_mean_size": 0.7}, "PBEsol against r²SCAN": {"on_each_member's_sign": {"agree": 2, "disagree": 0}, "on_each_pair's_order": {"agree": 1, "disagree": 0}, "mean_difference": -1.31, "mean_absolute_difference_as_percent_of_the_mean_size": 3.7, "mean_absolute_difference_in_changes_between_members_as_percent_of_their_mean_size": 10.4}, "RPBE against r²SCAN": {"on_each_member's_sign": {"agree": 2, "disagree": 0}, "on_each_pair's_order": {"agree": 1, "disagree": 0}, "mean_difference": 0.54, "mean_absolute_difference_as_percent_of_the_mean_size": 1.5, "mean_absolute_difference_in_changes_between_members_as_percent_of_their_mean_size": 6.0}}}, {"quantity": "the lasting energy of the relaxed slab and of all that left it, in eV", "methods_and_checks": ["Single points in VASP on structures from one r²SCAN trajectory for each member, counted from the slab at rest and the projectile far away. All the methods share those structures, and what an impact leaves is partly chance, so their agreement doesn't make a jump between members a trend. No such energy has been checked against a measurement. The periodic cells are small, which can change what leaves and the damage. Such cells were tested against much larger ones with Ar, on a learned potential. Where either cell lost an atom off its top, both lost as many in about 70%. The counts of broken bonds differed by 28% of their mean. Bonds are judged by distance."], "members": [{"member": "Mo(110), with half a layer of O in threefold hollows (2×1)", "note": "One k-point couples the damage to its periodic images, so each method's value includes +0.19 eV, by which a shifted 2×2 mesh changes r²SCAN's on the same structures.", "r²SCAN": 0.91, "r²SCAN+rVV10": 0.9, "PBEsol": 0.72, "RPBE": 0.81}, {"member": "bare Mo(110)", "note": "One k-point couples the damage to its periodic images, so each method's value includes +0.52 eV, by which a shifted 2×2 mesh changes r²SCAN's on the same structures. Its own record lists a doubt.", "r²SCAN": 2.97, "r²SCAN+rVV10": 3.07, "PBEsol": 3.04, "RPBE": 2.8}], "agreement": {"margin": 0.3, "all methods": {"on_each_member's_sign": {"agree": 2, "disagree": 0}, "on_each_pair's_order": {"agree": 1, "disagree": 0}}, "r²SCAN+rVV10 against r²SCAN": {"on_each_member's_sign": {"agree": 2, "disagree": 0}, "on_each_pair's_order": {"agree": 1, "disagree": 0}, "mean_difference": 0.045, "mean_absolute_difference_as_percent_of_the_mean_size": 2.8, "mean_absolute_difference_in_changes_between_members_as_percent_of_their_mean_size": 5.3}, "PBEsol against r²SCAN": {"on_each_member's_sign": {"agree": 2, "disagree": 0}, "on_each_pair's_order": {"agree": 1, "disagree": 0}, "mean_difference": -0.06, "mean_absolute_difference_as_percent_of_the_mean_size": 6.7, "mean_absolute_difference_in_changes_between_members_as_percent_of_their_mean_size": 12.6}, "RPBE against r²SCAN": {"on_each_member's_sign": {"agree": 2, "disagree": 0}, "on_each_pair's_order": {"agree": 1, "disagree": 0}, "mean_difference": -0.135, "mean_absolute_difference_as_percent_of_the_mean_size": 7.0, "mean_absolute_difference_in_changes_between_members_as_percent_of_their_mean_size": 3.4}}}]}